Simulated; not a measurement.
{"title": "Electromigration barriers: the Si antisite with a vacancy in HfSi2", "crystal": {"formula": "HfSi2", "structure": "C49", "space group": "Cmcm (63)", "r²SCAN conventional cell's edges in Å, and its angles": [3.656, 14.59, 3.641, 90.0, 90.0, 90.0]}, "method": "Plane-wave PAW DFT in our DFT code, in a periodic cell of 108 sites, at the perfect crystal's lattice at 0 K, with no spin–orbit coupling or zero-point energy. The learned potential PET-MAD proposed the starting structures, and gives none of the values. Structures and vibrations are r²SCAN's, without spin, with 0.25 eV of Gaussian smearing and k-points about 0.24 Å⁻¹ apart. Energies are single points on an interpolated mesh that is three times as fine, extrapolated from 0.15 eV of smearing to none, each with a search for lower electronic and magnetic states at 0.34 Å⁻¹. PBEsol and RPBE take those structures, scaled to their own volumes of the crystal. The smooth cutoff's middle is 360 eV in r²SCAN and 360 eV in the others. Each energy is corrected to zero pressure, by r²SCAN's stress and bulk modulus. The vibrations of form 2 were run separately, in 15 minutes on an H100, and aren't among its listed runs.", "lab_check": "This method missed its lab check. The main method differed from the measured values of 12 energies of vacancies' formation and migration by 12% on average; 5 elements' activation energies of self-diffusion by 3% on average; 5 elements' diffusion coefficients at high temperatures by a factor of 6.9 on average (all too low); 7 tracers' activation energies in compounds by 27% on average (5 too high); and 4 tracers' diffusion coefficients in compounds by a factor of 110 on average (all too low). Those are in Al, Co, Cu, Mo, MoSi2, Ni2Si, Ni3Al, NiAl, TiAl and W, and we found no firm value for Ru, Rh or Ir. Only the compounds' tracers were outside our limits. Compounds were taken as exactly stoichiometric, though a slight excess of one element can move their energies by more than these misses.", "our_tests": "In r²SCAN, in five or six crystals of high symmetry, cells of over twice the size moved 24 single defects' formation energies by 2% on average (0.13 eV at most), and 10 vacancies' barriers by 2% (0.08 eV). One of those cells' 9 searches for an interstitial missed its lowest form, by 0.2 eV. Denser k-points moved such energies by under 1% on average, and prefactors by up to threefold. A second search, on another potential, repeated 20 of 20 defects' barriers, and VASP's single points differed on 13 by under 1% on average (0.04 eV at most). A search can still miss a lower form or route. ", "about": "As this defect travels it carries 2 Hf atoms the other way and 1 Si atom with it. A migration barrier is the highest saddle of the lowest route found on which the defect advances without end, over the lowest form that has the same atoms, which needn't lie on that route. How much it carries depends on its number too, so the activation energy adds its formation energy, with atoms taken from or given to the bulk. That is an effective energy at 300 °C, with the chemical potentials that the bulk's single defects set at the exact composition. Rates are from classical harmonic transition-state theory, with the forms in equilibrium with each other, and are poor for barriers under about 0.15 eV. All methods use r²SCAN's vibrations of all the free atoms, in which any mode under 1.0 THz counts as that, but for a saddle's unstable one. Diffusion is that of a walk on the listed hops. A hop with no prefactor of its own takes that of r²SCAN's limiting one, and a form with no vibrations of its own takes the entropy of r²SCAN's lowest. The walk's count of parallel paths can be threefold off. The temperatures stand for a working chip, an accelerated test and the hottest step in making its wiring, at zero pressure. The current's force isn't calculated here. Lengths are in Å, volumes in Å³, charges in e and moments in μB. Bader charges are rough, and are left out where the program found their basins unstable.", "search": {"about": "The potential tried hops of near atoms of either element into an empty site, and of two in a chain where one alone fell back. The defect had to stay within about 5 Å across, with at most three further misplaced atoms or empty sites. It sought no saddle over 7 eV. r²SCAN screened the likely hops by single points, and refined the lowest routes by climbing-image elastic bands.", "on the potential": {"forms": 188, "elastic bands": 903}, "in r²SCAN": {"single points": 17, "relaxations": 9, "elastic bands": 10}}, "effective formation energy of its lowest form, eV": {"r²SCAN": 2.33, "PBEsol": 2.5, "RPBE": 2.01, "spread": "0.49 eV, or 21% of their mean size"}, "binding energy of form 1 against its parts far apart (Hf vacancy and Si on Hf's site), in eV, positive if bound": {"r²SCAN": 0.02, "PBEsol": 0.01, "RPBE": 0.0}, "supercell": [[10.9682, 0.0, 0.0], [-5.4841, 7.2948, 10.9243], [5.4841, -7.2948, 10.9243]], "perfect crystal, in r²SCAN": {"Si": {"mean Bader charge": -0.73, "mean Bader volume": 17.6}, "Hf": {"mean Bader charge": 1.46, "mean Bader volume": 13.4}}, "forms, with energies over each method's lowest": [{"form": 1, "energy, eV": {"r²SCAN": 0.0, "PBEsol": 0.0, "RPBE": 0.0}, "in r²SCAN": {"parts": [{"part": "Hf vacancy", "neighbours": {"Si": "1 at 2.44, 3 at 2.52, 2 at 2.57, 1 at 2.71, 1 at 2.72, 1 at 2.84, 1 at 2.87"}, "neighbours in the perfect cell": {"Si": "4 at 2.69, 4 at 2.79, 2 at 2.95"}, "neighbours' mean Bader charges": {"Si": -0.56}}, {"part": "Si on Hf's site", "neighbours": {"Si": "1 at 2.38, 1 at 2.49, 1 at 2.51, 1 at 2.52, 1 at 2.61, 1 at 2.70, 1 at 3.01"}, "Bader charge": -0.02, "Bader volume": 15.6}], "the parts' distances from each other, from an antisite's lattice site": [4.94], "other atoms far off any site, with that distance": [["Si", 0.77]], "structure": {"elements, in order": "Si73Hf34", "positions": [[7.312, -3.6675, 13.6507], [7.1662, 3.9864, 11.683], [7.2828, -6.6008, 11.8365], [1.7052, -0.8914, 2.654], [1.8233, 3.6438, 6.3595], [7.3069, 3.5921, 15.4805], [1.8406, 0.7017, 4.519], [1.8379, -0.7675, 6.3915], [1.8128, 3.6543, 10.0056], [12.8007, -3.6392, 8.2023], [1.8305, 0.8004, 8.2074], [1.8285, -0.7615, 10.0126], [1.8214, 3.6557, 13.652], [12.7964, -3.6425, 11.8305], [1.8328, 0.7717, 11.8367], [1.8314, -0.7748, 13.6573], [7.313, -3.6515, 6.3773], [12.7998, -3.6551, 15.468], [1.8376, 0.7688, 15.4759], [1.8393, -0.7656, 17.2903], [7.3127, -3.6582, 10.0287], [7.3049, 3.6637, 8.1723], [1.8427, 0.7398, 19.1345], [-3.7682, 6.4466, 10.0587], [10.9763, -3.6712, 13.6563], [-0.0016, 3.6589, 11.8351], [10.9747, -6.5081, 11.8319], [5.4884, -0.7645, 2.7366], [5.4831, 3.6385, 6.3608], [0.0082, 3.6473, 15.4823], [5.4854, 0.7724, 4.5564], [5.4826, -0.7849, 6.3737], [5.4418, 3.7503, 10.0051], [5.4829, -3.6533, 8.2063], [5.4838, 0.782, 8.1981], [5.4754, -0.7378, 10.0313], [5.4179, 3.8477, 13.5612], [5.4778, -3.6601, 11.8393], [5.5546, 0.768, 11.9004], [5.4933, -0.7626, 13.6726], [10.9656, -3.652, 6.3866], [5.4801, -3.6609, 15.4576], [5.6166, 0.8501, 15.3947], [5.4711, -0.7139, 17.2629], [10.9679, -3.6564, 10.0158], [0.0011, 3.6546, 8.1879], [5.4798, 0.7808, 19.1165], [0.0098, 6.5375, 10.0026], [3.6501, -3.6737, 13.6494], [3.6649, 3.7236, 11.8272], [14.6598, -6.6296, 11.829], [9.2681, -0.899, 2.6625], [-1.8285, 3.6432, 6.37], [3.6548, 3.6453, 15.4943], [9.1297, 0.6978, 4.5197], [9.1332, -0.7683, 6.3888], [-1.8178, 3.669, 10.0116], [9.1394, -3.6476, 8.2026], [9.133, 0.787, 8.2059], [9.1434, -0.7186, 10.0421], [-1.7907, 3.6469, 13.6401], [9.1478, -3.6443, 11.8402], [9.0429, 0.8079, 11.9188], [9.1229, -0.7438, 13.6677], [3.6633, -3.6463, 6.3835], [9.14, -3.6528, 15.4619], [9.0142, 0.869, 15.3902], [9.1457, -0.6968, 17.247], [3.6597, -3.6576, 10.0227], [3.6396, 3.6542, 8.16], [9.1349, 0.6956, 19.1578], [3.788, 6.381, 10.081], [7.2122, 2.1555, 13.1965], [7.3077, -1.5592, 11.8212], [7.3198, 1.5463, 17.3262], [7.3092, -1.5449, 15.4826], [12.7957, -5.7568, 10.0214], [7.3173, -1.5218, 19.098], [7.3122, 1.524, 2.7171], [1.8232, 5.7675, 11.8253], [7.3171, 1.5355, 6.3768], [7.3213, -1.5285, 4.5548], [7.2977, 1.6033, 10.0447], [7.3101, -1.5338, 8.216], [0.0244, 1.5379, 13.6678], [10.9786, -1.5459, 11.8438], [-0.0035, 1.5251, 17.3014], [10.9795, -1.5485, 15.4671], [5.4852, -5.7743, 10.0069], [10.9615, -1.5308, 19.0677], [0.0006, 1.5149, 2.7387], [-0.0013, 1.5262, 6.3599], [10.9767, -1.5507, 4.5844], [-0.0181, 1.5428, 10.0318], [10.9624, -1.5337, 8.2013], [3.6496, 1.567, 13.652], [3.6454, -1.5519, 11.8423], [3.6628, 1.5315, 17.2884], [3.6463, -1.5539, 15.4653], [9.145, -5.7589, 10.029], [3.6575, -1.5209, 19.114], [3.6607, 1.5316, 2.7184], [-1.8119, 5.7921, 11.8251], [3.6502, 1.531, 6.3683], [3.6419, -1.5479, 4.5404], [3.6779, 1.572, 10.0413], [3.6623, -1.5318, 8.205]]}}}, {"form": 2, "energy, eV": {"r²SCAN": 0.17, "PBEsol": 0.1, "RPBE": 0.13}, "in r²SCAN": {"parts": ["Hf vacancy", "Si on Hf's site"], "the parts' distances from each other, from an antisite's lattice site": [5.12], "other atoms far off any site, with that distance": [["Si", 0.65]], "its vibrations' entropy over form 1's, with thermal expansion, in k": 0.3, "its share of these defects at 300 °C": 0.04}}, {"form": 3, "energy, eV": {"r²SCAN": 0.31, "PBEsol": 0.29, "RPBE": 0.27}, "in r²SCAN": {"parts": ["Hf vacancy", "Si on Hf's site"], "the parts' distances from each other, from an antisite's lattice site": [5.16]}}, {"form": 4, "energy, eV": {"r²SCAN": 0.4, "PBEsol": 0.35, "RPBE": 0.34}, "in r²SCAN": {"parts": ["Hf vacancy", "Si on Hf's site"], "the parts' distances from each other, from an antisite's lattice site": [3.66]}}, {"form": 5, "energy, eV": {"r²SCAN": 3.15, "PBEsol": 3.44, "RPBE": 3.04}, "in r²SCAN": {"parts": ["Hf vacancy", "Hf vacancy", "Si on Hf's site", {"part": "Hf interstitial", "neighbours": {"Si": "2 at 2.54, 2 at 2.66, 1 at 2.71, 2 at 2.92, 1 at 3.22"}}], "dumbbell": "Hf and Si share Si's site, 2.54 Å apart along about ⟨01-2⟩.", "the parts' distances from each other, from an antisite's lattice site": [3.66, 4.94, 2.12, 4.94, 2.12, 3.9], "other atoms far off any site, with that distance": [["Si", 1.39], ["Si", 1.05]]}}], "hops, with energies likewise": [{"hop": 1, "from form": 3, "to form": 3, "moves": ["Si goes 3.02 Å, from Hf's site to Si's site", "Si goes 3.02 Å, from Si's site to Hf's site"], "saddle, eV": {"r²SCAN": 0.49, "PBEsol": 0.45, "RPBE": 0.52}}, {"hop": 2, "from form": 1, "to form": 1, "moves": ["Si goes 2.05 Å, from Hf's site to Si's site", "Si goes 1.82 Å, from Si's site to Hf's site"], "saddle, eV": {"r²SCAN": 0.6, "PBEsol": 0.7, "RPBE": 0.62}}, {"hop": 3, "from form": 4, "to form": 4, "moves": ["Si goes 3.17 Å along about ⟨100⟩, from Hf's site to Hf's site"], "saddle, eV": {"r²SCAN": 1.8, "PBEsol": 1.96, "RPBE": 1.85}, "note": "To within 0.15 Å, its saddle is also that of this hop in another orientation, and they share its rate in the diffusion."}, {"hop": 4, "from form": 1, "to form": 5, "moves": ["Hf goes 2.15 Å, from Hf's site to off the sites", "Si goes 1.76 Å along about ⟨01-2⟩, from Si's site to off the sites", "Si goes 1.49 Å, from Hf's site to off the sites"], "saddle, eV": {"r²SCAN": 3.33, "PBEsol": 3.58, "RPBE": 3.19}, "r²SCAN Vineyard prefactor from form 1, THz": 4.3}, {"hop": 5, "from form": 3, "to form": 4, "moves": ["Hf goes 3.68 Å along about ⟨001⟩, from Hf's site to Hf's site", "Si swings aside and back"], "saddle, eV": {"r²SCAN": 3.61, "PBEsol": 3.75, "RPBE": 3.39}, "r²SCAN Vineyard prefactor from form 1, THz": 13.0, "note": "To within 0.15 Å, its saddle is also that of hop 6, and they share its rate in the diffusion."}, {"hop": 6, "from form": 4, "to form": 3, "moves": ["Hf goes 3.69 Å along about ⟨001⟩, from Hf's site to Hf's site", "Si swings aside and back", "Si goes 0.61 Å"], "saddle, eV": {"r²SCAN": 3.61, "PBEsol": 3.75, "RPBE": 3.39}, "r²SCAN Vineyard prefactor from form 1, THz": 13.0, "note": "To within 0.15 Å, its saddle is also that of hop 5, and they share its rate in the diffusion."}], "directions": {"along a": {"the hops in one period of r²SCAN's route, each in some orientation and sense": [4, 4, 2, 4, 4, 2], "limiting hop": {"r²SCAN": 4, "PBEsol": 4, "RPBE": 4}, "migration barrier, eV": {"r²SCAN": 3.33, "PBEsol": 3.58, "RPBE": 3.19, "spread": "0.39 eV, or 12% of their mean size"}, "activation energy, with its formation, eV": {"r²SCAN": 5.66, "PBEsol": 6.08, "RPBE": 5.21, "spread": "0.88 eV, or 16% of their mean size"}, "r²SCAN migration volume": 11.6, "rates": {"r²SCAN unstable mode, i THz": 0.8, "r²SCAN Vineyard prefactor from form 1, in the fixed cell, THz": 4.3, "prefactor with thermal expansion, as used, THz": 150.0, "log10 of the passages over one such saddle each way, per second, over the number of defects in the lowest form": {"100 °C": {"r²SCAN": -30.8, "PBEsol": -34.2, "RPBE": -28.9, "spread": 5.3}, "300 °C": {"r²SCAN": -15.1, "PBEsol": -17.3, "RPBE": -13.9, "spread": 3.4}, "400 °C": {"r²SCAN": -10.8, "PBEsol": -12.6, "RPBE": -9.7, "spread": 2.9}}}, "log10 of the defect's own diffusion coefficient at 300 °C, in cm²/s": {"r²SCAN": -31.2, "PBEsol": -33.5, "RPBE": -30.0}, "limiting saddle, in r²SCAN": {"moving atoms": [{"element": "Hf", "off the straight line": 0.31, "neighbours": {"Si": "2 at 2.60, 2 at 2.62, 1 at 2.65, 1 at 2.97, 1 at 3.07, 2 at 3.10"}, "Bader charge": 1.48, "Bader volume": 14.9}, {"element": "Si", "off the straight line": 0.18, "neighbours": {"Si": "1 at 2.24, 1 at 2.45, 1 at 2.46, 1 at 2.61, 1 at 2.68", "Hf": "1 at 2.60, 1 at 2.68"}, "Bader charge": 0.06, "Bader volume": 14.3}, {"element": "Si", "off the straight line": 0.04, "neighbours": {"Si": "1 at 2.24, 1 at 2.29, 1 at 2.31, 1 at 2.35, 1 at 2.70", "Hf": "1 at 2.72"}, "Bader charge": -0.29, "Bader volume": 15.3}], "structure": {"elements, in order": "Si73Hf34", "positions": [[7.31, -3.6729, 13.6296], [7.1393, 2.5262, 12.5343], [7.2821, -6.7056, 11.8251], [1.6547, -0.8276, 2.7369], [1.849, 3.645, 6.3491], [7.2831, 3.8522, 15.7509], [1.8368, 0.7708, 4.5322], [1.8348, -0.726, 6.3948], [1.8268, 3.6738, 10.0011], [12.7953, -3.6313, 8.2402], [1.8519, 0.829, 8.1994], [1.8425, -0.7443, 9.9993], [1.8359, 3.6862, 13.6187], [12.8078, -3.6366, 11.8218], [1.8577, 0.7939, 11.8196], [1.8431, -0.7554, 13.642], [7.329, -3.6279, 6.3626], [12.7952, -3.6589, 15.4382], [1.8524, 0.7878, 15.4654], [1.8334, -0.7589, 17.2631], [7.3062, -3.6587, 10.0326], [7.2734, 3.664, 8.1223], [1.835, 0.7744, 19.1006], [-3.826, 6.5228, 9.9551], [10.9779, -3.679, 13.6316], [-0.1307, 3.7242, 11.8176], [10.946, -6.5524, 11.8179], [5.3754, -0.8304, 2.6422], [5.4777, 3.632, 6.3281], [0.0246, 3.6672, 15.4873], [5.499, 0.7301, 4.5079], [5.4852, -0.7626, 6.365], [5.5847, 3.8551, 10.0847], [5.4971, -3.6358, 8.2179], [5.4944, 0.8075, 8.1881], [5.4812, -0.7178, 10.0222], [5.5313, 4.2011, 13.3043], [5.4763, -3.648, 11.8289], [5.5236, 0.7951, 11.8634], [5.4873, -0.7619, 13.6255], [10.9219, -3.6356, 6.4301], [5.4789, -3.6589, 15.4465], [5.436, 0.7437, 15.4601], [5.4839, -0.7796, 17.2941], [10.9687, -3.661, 10.0163], [0.0255, 3.6577, 8.154], [5.4782, 0.7226, 19.153], [-0.1206, 6.4568, 10.0763], [3.6442, -3.6701, 13.6291], [3.6613, 3.7489, 11.8168], [14.6685, -6.6299, 11.814], [9.2476, -0.8702, 2.6611], [-1.8307, 3.641, 6.3406], [3.6436, 3.6704, 15.4823], [9.1219, 0.7272, 4.5163], [9.1068, -0.7546, 6.3938], [-1.7346, 3.5896, 9.8496], [9.121, -3.6385, 8.2368], [9.1417, 0.8023, 8.1928], [9.1431, -0.7122, 10.0338], [-1.7625, 3.572, 13.7317], [9.1437, -3.6426, 11.8309], [9.1091, 0.8244, 11.8887], [9.1397, -0.77, 13.6167], [3.6819, -3.6247, 6.4135], [9.1443, -3.6608, 15.4282], [9.2084, 0.7395, 15.4548], [9.1077, -0.7828, 17.2653], [3.6534, -3.6508, 10.0173], [3.6616, 3.6701, 8.1758], [9.1339, 0.6998, 19.1493], [3.7877, 6.3746, 10.0688], [7.3497, 1.8443, 14.6541], [7.3053, -1.5464, 11.8106], [7.3066, 1.5524, 17.3554], [7.305, -1.5751, 15.4602], [12.8027, -5.7587, 10.0265], [7.3069, -1.517, 19.1231], [7.3171, 1.5314, 2.6802], [1.8096, 5.789, 11.8075], [7.3091, 1.5424, 6.3485], [7.3097, -1.5026, 4.531], [7.3267, 1.6271, 10.018], [7.3071, -1.5213, 8.2146], [0.0674, 1.5512, 13.6443], [10.9919, -1.5433, 11.8262], [-0.0017, 1.5531, 17.2996], [10.9741, -1.5547, 15.4391], [5.4777, -5.7611, 9.9949], [10.932, -1.5175, 19.0028], [-0.0064, 1.5234, 2.7276], [-0.0009, 1.5376, 6.354], [10.9169, -1.4969, 4.6409], [0.0205, 1.5406, 10.004], [10.9571, -1.5191, 8.2096], [3.6419, 1.598, 13.6271], [3.6459, -1.5505, 11.8269], [3.664, 1.5473, 17.3103], [3.6521, -1.5553, 15.4462], [9.1275, -5.7586, 10.0116], [3.6184, -1.5287, 19.1042], [3.6531, 1.5316, 2.7135], [-2.9832, 4.8643, 11.7654], [3.6674, 1.5342, 6.3479], [3.6374, -1.5144, 4.5326], [3.6938, 1.6073, 10.0196], [3.6673, -1.5135, 8.2021]]}}}, "along b": "The search found no route that advances without end.", "along c": {"the hops in one period of r²SCAN's route, each in some orientation and sense": [5, 3, 6, 1], "limiting hop": {"r²SCAN": 5, "PBEsol": 6, "RPBE": 6}, "migration barrier, eV": {"r²SCAN": 3.61, "PBEsol": 3.75, "RPBE": 3.39, "spread": "0.36 eV, or 10% of their mean size"}, "form 1 isn't on this route, whose barrier from its own lowest form is, in eV": {"r²SCAN": 3.3, "PBEsol": 3.46, "RPBE": 3.12}, "activation energy, with its formation, eV": {"r²SCAN": 5.94, "PBEsol": 6.25, "RPBE": 5.41, "spread": "0.85 eV, or 14% of their mean size"}, "r²SCAN migration volume": 10.7, "rates": {"r²SCAN unstable mode, i THz": 1.8, "r²SCAN Vineyard prefactor from form 1, in the fixed cell, THz": 13.0, "prefactor with thermal expansion, as used, THz": 330.0, "prefactor in a method with another limiting hop or lowest form, from r²SCAN's vibrations of those, with thermal expansion, as used, THz": {"PBEsol": 330.0, "RPBE": 330.0}, "log10 of the passages over one such saddle each way, per second, over the number of defects in the lowest form": {"100 °C": {"r²SCAN": -34.3, "PBEsol": -36.1, "RPBE": -31.3, "spread": 4.8}, "300 °C": {"r²SCAN": -17.2, "PBEsol": -18.5, "RPBE": -15.3, "spread": 3.2}, "400 °C": {"r²SCAN": -12.5, "PBEsol": -13.6, "RPBE": -10.9, "spread": 2.7}}}, "log10 of the defect's own diffusion coefficient at 300 °C, in cm²/s": {"r²SCAN": -32.7, "PBEsol": -34.0, "RPBE": -30.8}, "limiting saddle, in r²SCAN": {"moving atoms": [{"element": "Hf", "off the straight line": 0.79, "neighbours": {"Si": "1 at 2.51, 2 at 2.62, 1 at 2.66, 1 at 2.79, 1 at 2.94, 1 at 3.10", "Hf": "1 at 3.08"}}, {"element": "Si", "off the straight line": 1.29, "neighbours": {"Si": "1 at 2.20, 1 at 2.45, 1 at 2.47, 1 at 2.72, 1 at 2.91", "Hf": "1 at 2.51, 1 at 2.63"}}], "structure": {"elements, in order": "Si73Hf34", "positions": [[7.2782, -3.6776, 13.6357], [7.2768, 3.5695, 11.8656], [7.2776, -6.5498, 11.772], [1.7879, -0.7852, 2.6926], [1.7885, 3.6055, 6.363], [7.2649, 3.6978, 15.3766], [1.7878, 0.7605, 4.5258], [1.7853, -0.7841, 6.3591], [1.7885, 3.6377, 9.9955], [12.7432, -3.7202, 8.1466], [1.7906, 0.7656, 8.2044], [1.7769, -0.8118, 10.0237], [1.8197, 3.6674, 13.62], [12.7436, -3.6313, 11.8374], [1.797, 0.7413, 11.8333], [1.8051, -0.8034, 13.6592], [7.5021, -3.4661, 6.3806], [12.7636, -3.6625, 15.4651], [1.7958, 0.693, 15.5086], [1.8139, -0.9289, 17.2643], [7.3182, -3.6191, 10.0415], [7.2894, 3.6284, 8.1769], [1.9065, 0.5141, 19.1481], [-3.6807, 6.3517, 10.0351], [10.9178, -3.6643, 13.6597], [-0.0192, 3.6645, 11.8091], [10.9362, -6.5251, 11.8116], [5.4629, -0.784, 2.7056], [5.4431, 3.6058, 6.3504], [-0.0079, 3.7716, 15.3637], [5.4547, 0.7725, 4.533], [5.4542, -0.775, 6.366], [5.4479, 3.6288, 9.9828], [5.4432, -3.4382, 8.3694], [5.4385, 0.7689, 8.1884], [5.4328, -0.7014, 10.0575], [5.4696, 3.5825, 13.5944], [5.4517, -3.6521, 11.8208], [5.5731, 0.8917, 11.922], [5.4482, -0.7144, 13.6284], [11.0037, -3.7154, 6.3721], [5.4434, -3.694, 15.453], [5.5376, 0.8548, 15.4053], [5.4696, -0.66, 17.2622], [10.9553, -3.6248, 10.0395], [-0.0236, 3.6202, 8.1825], [5.5878, 0.8811, 19.0297], [-0.0425, 6.5785, 9.9586], [3.6236, -3.6786, 13.6401], [3.615, 3.6523, 11.8132], [14.6054, -6.5397, 11.7894], [9.1123, -0.7883, 2.7027], [-1.8448, 3.6005, 6.3497], [3.6581, 3.637, 15.4365], [9.1117, 0.7623, 4.5282], [9.1323, -0.7734, 6.3696], [-1.8622, 3.6334, 9.9987], [9.1448, -3.6123, 8.2198], [9.1235, 0.7752, 8.1945], [9.1281, -0.6968, 10.0673], [-1.8982, 3.5936, 13.6436], [9.1168, -3.6389, 11.8506], [8.9601, 0.8881, 11.93], [8.9873, -0.4616, 13.8123], [3.5794, -3.7063, 6.2582], [9.0974, -3.6742, 15.4664], [11.645, 2.0658, 18.0592], [9.1231, -0.8029, 17.2628], [3.5944, -3.6561, 10.0236], [3.6136, 3.619, 8.1801], [9.0207, 0.8442, 18.9183], [3.6179, 6.586, 9.9378], [10.5473, 1.5144, 16.2295], [7.2942, -1.5204, 11.8536], [8.0567, 1.2751, 15.9999], [7.2201, -1.6393, 15.4571], [12.7747, -5.757, 10.0107], [7.2697, -1.5662, 19.0987], [7.2827, 1.5291, 2.7013], [1.8031, 5.7729, 11.7896], [7.2826, 1.5189, 6.362], [7.2979, -1.5132, 4.5345], [7.281, 1.5345, 9.9909], [7.3099, -1.4633, 8.2392], [-0.0321, 1.5697, 13.6255], [10.9041, -1.5165, 11.8928], [10.9269, -1.5798, 15.4469], [5.4576, -5.7609, 9.9048], [10.9217, -1.598, 19.1016], [-0.0287, 1.5077, 2.6886], [5.4255, 5.7389, 11.8078], [-0.0269, 1.5025, 6.3606], [10.9423, -1.5717, 4.5261], [-0.0441, 1.5202, 10.0411], [10.9431, -1.5385, 8.1971], [3.5944, 1.5327, 13.6382], [3.613, -1.5532, 11.8333], [3.6239, 1.5542, 17.3169], [3.6566, -1.5936, 15.4527], [9.1329, -5.7605, 9.9989], [3.6644, -1.5981, 19.0866], [3.6171, 1.5088, 2.7085], [-1.8431, 5.7407, 11.8304], [3.6171, 1.5066, 6.3599], [3.6249, -1.5167, 4.5194], [3.6246, 1.5143, 10.0227], [3.5916, -1.5496, 8.1713]]}}}}, "for reference, copper's vacancy, calculated alike": {"migration barrier, eV": {"r²SCAN": 0.81, "PBEsol": 0.82, "RPBE": 0.69}, "activation energy, with its formation, eV": {"r²SCAN": 1.96, "PBEsol": 2.07, "RPBE": 1.68}}, "doubts": ["Some of these results are doubtful; see the notes after them."], "notes_on_the_results": {"doubts": ["The potential's search left paths untried or unsettled that might be lower."]}, "run_times": ["r²SCAN relaxation of the crystal, and its stresses in each functional, in our DFT code (6 atoms): 218 s on 16 vCPUs (AMD EPYC).", "r²SCAN relaxation in our DFT code (108 atoms): 17 s on 16 vCPUs (AMD EPYC).", "r²SCAN single point, with a search for lower electronic states, in our DFT code (108 atoms): 450 s on 16 vCPUs (Intel Xeon).", "PBEsol single point, with a search for lower electronic states, in our DFT code (108 atoms): 221 s on 16 vCPUs (AMD EPYC).", "RPBE single point, with a search for lower electronic states, in our DFT code (108 atoms): 243 s on 16 vCPUs (AMD EPYC).", "r²SCAN vibrations in our DFT code, 6 runs (107 to 108 atoms): 20 to 775 s each on one H200.", "search for forms and paths on a learned potential (107 atoms): 10,276 s on 16 vCPUs (AMD EPYC).", "r²SCAN single points on proposed structures in our DFT code, 3 runs (107 atoms): 14 to 19 s each on one H200.", "r²SCAN relaxation in our DFT code, 9 runs (107 atoms): 11 to 17 s each on one H200.", "r²SCAN climbing-image elastic band in our DFT code, 10 runs (107 atoms): 19 to 48 s each on one H200.", "r²SCAN single point, with a search for lower electronic states, in our DFT code, 11 runs (107 atoms): 17 to 26 s each on one H200.", "PBEsol single point, with a search for lower electronic states, in our DFT code, 11 runs (107 atoms): 15 to 22 s each on one H200.", "RPBE single point, with a search for lower electronic states, in our DFT code, 11 runs (107 atoms): 13 to 21 s each on one H200."]}